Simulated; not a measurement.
{"material": "I4₁/amd Mo₂N(001) on R-3 CaSnF₆(11-20)", "family": "metals on semiconductors and insulators", "design": {"substrate": "CaSnF6", "film": "Mo2N", "fit": 1}, "method": "One abrupt interface between two stoichiometric slabs in vacuum, at 0 K, with the film strained to the substrate. Indices are on the axes of each space group's standard setting. Each crystal was relaxed beforehand in r²SCAN+rVV10 in VASP. The learned potential PET-MAD ranked its faces and endings, and with D3 chose the arrangement, and but for magnetic metals and some other magnets set the film's thinning and inner displacements and each slab's far face, which DFT holds as they are. r²SCAN+rVV10 in our DFT code (PAW, 480 eV, dipole correction) relaxed up to 6 Å on each side of the interface, and the same atoms of each slab alone, for up to three pairs of endings. The values are those of the pair with the highest work of separation less the cost of its two cuts, which is the potential's less what the bare slabs gain in DFT. Band edges are those of the unstrained bulk crystals in HSE06, plus any spin–orbit shift from r²SCAN in VASP, lined up by the atoms' potentials in each slab's middle, and followed to the interface along any field there.", "check_against_measurements": {"summary": "The barriers were compared with published measurements on 249 pairs, whatever face was measured and with a pair's two barriers related by its measured gap, and were 0.45 eV off for electrons and 0.53 for holes (root mean square), with the largest misses on wide gaps. Their differences between two substrates under one metal beat predicting none, though for electrons only narrowly without the gaps of over 5 eV, but those between two metals on one substrate didn't: they were 0.44 eV off against 0.38, though 70% of those measured at 0.2 eV or more had the right sign. The works were compared with those of 62 pairs, mostly from liquid drops on ceramics or glass and then raised by 28% (the median by which the solid metals' calculated surface energies exceed their liquids' measured surface tensions), and were 0.76 J/m² too high on average, most of all on nitrides, SiC and diamond, and their differences were worse than predicting none (1.04 against 0.54 J/m²). The dipole is unchecked. Where two metals' barriers were calculated to differ by 0.65 eV or more, the measured difference was typically a third of that, so a ranking of metals is the calculation's, and may not hold in real contacts. The 25 electron barriers that were calculated at 0.6 eV or less, with 1.5 eV or more for holes, were 0.5 eV too low on average. About a fifth of the library was added after this comparison: most of its magnets, ordered alloys and semimetals, every crystal of over 24 atoms, and those with Pr, Nd or a noble gas. Eleven electron barriers with those metals, seven of them Cr's, were then 0.77 eV off, or 0.43 without Cr on BN, which was 2.2 eV too low. Three more were stopped unfinished.", "properties": {"electron barrier": {"bar": "missed, with an error in a change of substrate of 0.63 eV, against a bar of 0.40 and 1.31 for predicting no change", "least_change_taken_as_resolved": "0.65 eV"}, "hole barrier": {"bar": "missed, with an error in a change of substrate of 0.80 eV, against a bar of 0.40 and 1.71 for predicting no change", "least_change_taken_as_resolved": "0.8 eV"}}, "failed": {"a barrier's change between two metals on one substrate": "an error of 0.44 eV, against a bar of 0.40 and 0.38 for predicting no change", "work of separation": "an error in a change of 1.04 J/m², against a bar of 0.45 and 0.54 for predicting no change"}}, "known_limit": "Against measurements of liquid metals on crystals with a gap, this method's works of separation did worse than predicting no change. They are those of ideal, clean faces, and can be many times the measured ones, above all on diamond, SiC and nitrides. Our DFT code often warns that a k-mesh, which is shifted off Γ, lacks the crystal's symmetry. For 107 bulk crystals with that warning, the HSE06 gaps were within 0.1 eV of VASP's. Its effect on the slabs is untested.", "warnings": ["Nothing tests how far the two crystals would react in time, or whether this interface could be grown. Other faces, endings or oxygen contents can give very different values."], "caution": "Some of these results are doubtful; see the notes after them.", "substrate": {"formula": "CaSnF6", "space_group": "R-3", "lattice_lengths_A": [5.176, 5.176, 15.222], "face": "(11-20)", "cells_in_the_ending": 1, "outer_planes_before_relaxing": "F, F₂ at 0.8 Å, CaSn at 1.6 Å, F₃ at 2.5 Å (the cut goes through a plane of F₃, and leaves it partly filled, with F)", "on_the_relaxed_bare_face": "each element's outermost atom lies at a depth of 0.0 Å for F, 1.8 Å for Sn and 1.9 Å for Ca", "hse06_gap_eV": 7.97, "r2scan_rvv10_gap_without_spin_orbit_coupling_eV": 6.47, "spin_orbit_coupling_included": true, "bare_ionisation_energy_eV": 11.3, "bare_electron_affinity_eV": 3.33}, "film": {"formula": "Mo2N", "space_group": "I4_1/amd", "lattice_lengths_A": [4.255, 4.255, 7.913], "face": "(001)", "cells_in_the_ending": 1, "outer_planes_before_relaxing": "Mo₂N, Mo₂N at 2.1 Å", "on_the_relaxed_bare_face": "each element's outermost atom lies at a depth of 0.0 Å for N and 0.3 Å for Mo", "note": "The lattice lengths are the unstrained crystal's, and the bare levels the strained film's.", "bare_work_function_eV": 3.82}, "fit": "5 cells of Mo₂N(001) on 2 of CaSnF₆(11-20), with [110] along [1-10-1], in 91.0 Å² and 202 atoms; the film is strained by +2.9% and −2.3% in the plane and −0.1% along its normal", "values": {"electron_barrier_eV": 1.67, "hole_barrier_eV": 6.3, "work_of_separation_J_per_m2": 1.9, "shortest_distance_across_A": 1.99, "interface_dipole_eV": -1.18}, "standard_errors": {}, "definitions": {"electron_barrier_eV": "The substrate's conduction edge less the Fermi level.", "hole_barrier_eV": "The Fermi level less the substrate's valence edge.", "work_of_separation_J_per_m2": "The energy to part the interface into two relaxed slabs, with the film still strained.", "shortest_distance_across_A": "The shortest distance between an atom of the substrate and one of the film.", "interface_dipole_eV": "How far joining raises the film's levels against the substrate's, from where a common vacuum level puts them."}, "search": ["the learned potential PET-MAD, with D3's dispersion, relaxed 32 placings, and has a work of separation of 1.49 J/m² for this one", "CaSnF₆ ends, before relaxing and in one cell of its face, in F, F₂ at 0.8 Å, CaSn at 1.6 Å, F₃ at 2.5 Å (the cut goes through a plane of F₃, and leaves it partly filled, with F)", "Mo₂N ends, before relaxing and in one cell of its face, in Mo₂N, Mo₂N at 2.1 Å"], "other_endings": [], "bonding": "shortest distance across 1.99 Å (Mo–F, the film's atom first); contacts within 1.17 times their covalent radii and 0.7 Å of both atoms' shortest: Mo–F 6.6 per nm² at 1.99–2.06 Å, Mo–Sn 2.2 per nm² at 2.78–2.88 Å", "structure": {"cell_A": [[5.889, 0.0, 0.0], [2.677, 15.45, 0.0], [0.0, 0.0, 43.2]], "symbols": "F F F Ca Sn F F F F F F Ca Sn F F F F F F Ca Sn F F F F F F Ca Sn F F F F F F Ca Sn F F F F F F Ca Sn F F F F F F Ca Sn F F F F F F Ca Sn F F F F F F Ca Sn F F F F F F Ca Sn F F F F F F Ca Sn F F F F F F Ca Sn F F F F F F Ca Sn F F F F F F Ca Sn F F F Mo N Mo Mo N Mo Mo N Mo Mo N Mo Mo N Mo Mo N Mo Mo N Mo Mo N Mo Mo N Mo Mo N Mo Mo N Mo Mo N Mo Mo N Mo Mo N Mo Mo N Mo Mo N Mo Mo N Mo Mo N Mo Mo N Mo Mo N Mo Mo N Mo Mo N Mo Mo N Mo Mo N Mo Mo N Mo Mo N Mo Mo N Mo Mo N Mo Mo N Mo Mo N Mo", "substrate_atoms": 112, "positions_from_the_learned_potential_A": [[5.75, 2.28, 6.56], [2.41, 3.15, 6.99], [6.74, 5.52, 6.99], [7.2, 7.9, 7.71], [0.74, 3.66, 7.77], [0.55, 1.98, 8.91], [4.88, 4.22, 8.49], [3.23, 7.22, 8.61], [1.68, 4.42, 9.36], [5.91, 7.12, 9.3], [3.31, 1.72, 9.48], [3.6, 3.78, 10.29], [4.26, 7.68, 10.25], [4.0, 5.88, 10.97], [1.27, 0.51, 11.16], [5.51, 3.27, 11.38], [3.99, 0.48, 11.82], [2.38, 3.27, 12.14], [6.86, 5.65, 12.15], [1.34, 7.73, 12.94], [0.67, 3.86, 12.94], [0.36, 2.08, 13.74], [4.85, 4.46, 13.74], [3.27, 7.14, 13.93], [1.68, 4.45, 14.54], [5.99, 7.13, 14.73], [3.25, 1.79, 14.74], [3.61, 3.86, 15.53], [4.28, 7.73, 15.53], [3.98, 5.94, 16.32], [1.24, 0.6, 16.33], [5.55, 3.27, 16.52], [3.95, 0.59, 17.13], [2.38, 3.27, 17.32], [6.86, 5.65, 17.32], [1.34, 7.73, 18.12], [0.67, 3.86, 18.12], [0.37, 2.06, 18.89], [4.93, 4.42, 19.12], [3.29, 7.07, 19.15], [1.73, 4.33, 19.75], [6.07, 7.06, 19.97], [3.46, 1.76, 19.99], [3.61, 3.84, 20.85], [4.35, 7.67, 20.68], [4.02, 5.93, 21.6], [1.16, 0.76, 21.06], [5.45, 2.87, 22.39], [3.46, 0.47, 22.4], [2.44, 3.2, 22.76], [1.09, 5.49, 22.49], [5.63, 0.36, 22.6], [0.8, 3.92, 23.7], [0.62, 0.64, 24.55], [6.15, 6.65, 24.69], [3.08, 7.23, 24.59], [7.09, 10.01, 6.56], [3.75, 10.87, 6.99], [8.08, 13.25, 6.99], [5.86, 0.17, 7.71], [2.07, 11.39, 7.77], [1.88, 9.71, 8.91], [6.22, 11.95, 8.49], [4.57, 14.95, 8.61], [3.02, 12.15, 9.36], [7.24, 14.85, 9.3], [4.65, 9.45, 9.48], [4.94, 11.51, 10.29], [5.6, 15.41, 10.25], [5.34, 13.6, 10.97], [2.61, 8.23, 11.16], [6.85, 10.99, 11.38], [5.33, 8.21, 11.82], [3.71, 10.99, 12.14], [8.2, 13.37, 12.15], [2.68, 15.45, 12.94], [2.01, 11.59, 12.94], [1.7, 9.8, 13.74], [6.19, 12.18, 13.74], [4.61, 14.86, 13.93], [3.02, 12.18, 14.54], [7.33, 14.86, 14.73], [4.59, 9.51, 14.74], [4.95, 11.59, 15.53], [5.62, 15.45, 15.53], [5.32, 13.67, 16.32], [2.58, 8.32, 16.33], [6.89, 11.0, 16.52], [5.29, 8.31, 17.13], [3.71, 10.99, 17.32], [8.2, 13.37, 17.32], [2.68, 15.45, 18.12], [2.01, 11.59, 18.12], [1.72, 9.82, 18.97], [6.23, 12.21, 19.0], [4.75, 14.84, 18.89], [2.96, 12.22, 19.74], [7.44, 14.92, 20.16], [4.67, 9.45, 19.88], [4.86, 11.54, 20.62], [5.57, 15.41, 20.56], [5.07, 13.69, 21.38], [2.68, 8.36, 21.49], [6.56, 11.18, 22.05], [5.33, 8.31, 22.28], [3.46, 11.0, 22.38], [8.02, 13.57, 22.5], [1.42, 7.71, 23.16], [7.86, 11.8, 23.37], [7.48, 9.98, 24.26], [6.44, 12.66, 24.51], [3.44, 12.58, 24.52], [5.08, 2.02, 36.35], [3.5, 0.59, 36.64], [2.04, 2.13, 36.31], [3.49, 3.63, 34.6], [4.97, 2.1, 34.37], [6.39, 3.67, 34.48], [2.05, 2.08, 32.63], [3.46, 3.64, 32.46], [4.99, 2.12, 32.3], [3.54, 0.57, 30.7], [2.05, 2.12, 30.54], [0.59, 0.59, 30.39], [5.04, 2.08, 28.5], [3.55, 0.57, 28.64], [2.02, 2.13, 28.41], [3.44, 3.64, 26.72], [4.95, 2.19, 26.36], [6.49, 3.68, 26.61], [2.08, 5.11, 36.35], [6.39, 3.68, 36.64], [4.93, 5.22, 36.31], [6.38, 6.72, 34.6], [1.97, 5.19, 34.37], [3.4, 6.76, 34.48], [4.94, 5.17, 32.63], [6.35, 6.73, 32.46], [1.99, 5.21, 32.3], [6.43, 3.66, 30.71], [4.94, 5.21, 30.53], [3.48, 3.69, 30.41], [1.96, 5.24, 28.52], [6.4, 3.68, 28.65], [4.94, 5.29, 28.37], [6.32, 6.75, 26.69], [2.06, 5.27, 26.45], [3.44, 6.95, 26.56], [1.98, 11.29, 36.35], [6.28, 9.86, 36.64], [4.82, 11.4, 36.31], [6.27, 12.9, 34.6], [7.75, 11.37, 34.37], [3.29, 12.94, 34.48], [4.84, 11.35, 32.63], [6.25, 12.91, 32.46], [7.77, 11.39, 32.3], [6.33, 9.84, 30.71], [4.83, 11.4, 30.54], [3.37, 9.87, 30.41], [7.75, 11.44, 28.56], [6.3, 9.84, 28.67], [4.89, 11.46, 28.4], [6.29, 12.91, 26.68], [1.99, 11.46, 26.49], [3.51, 12.95, 26.62], [4.97, 8.2, 36.35], [3.39, 6.77, 36.64], [1.93, 8.31, 36.31], [3.38, 9.81, 34.6], [4.86, 8.28, 34.37], [6.29, 9.85, 34.48], [1.94, 8.26, 32.63], [3.36, 9.82, 32.46], [4.88, 8.3, 32.3], [3.42, 6.73, 30.72], [1.94, 8.3, 30.55], [6.38, 6.75, 30.39], [4.9, 8.26, 28.5], [3.43, 6.75, 28.67], [1.93, 8.27, 28.41], [3.38, 9.85, 26.76], [4.95, 8.47, 26.39], [6.48, 9.89, 26.66], [4.87, 14.38, 36.35], [3.29, 12.95, 36.64], [7.71, 14.49, 36.31], [0.6, 0.54, 34.6], [4.75, 14.46, 34.37], [3.5, 0.58, 34.48], [7.73, 14.44, 32.63], [0.57, 0.55, 32.46], [4.77, 14.48, 32.3], [3.32, 12.91, 30.73], [7.73, 14.49, 30.52], [6.29, 12.96, 30.4], [4.77, 14.48, 28.48], [3.33, 12.96, 28.68], [7.77, 14.51, 28.35], [0.63, 0.64, 26.62], [4.87, 14.57, 26.36], [3.48, 0.72, 26.65]], "relaxed_positions_A": [[5.75, 2.28, 6.56], [2.41, 3.15, 6.99], [6.74, 5.52, 6.99], [7.2, 7.9, 7.71], [0.74, 3.66, 7.77], [0.55, 1.98, 8.91], [4.88, 4.22, 8.49], [3.23, 7.22, 8.61], [1.68, 4.42, 9.36], [5.91, 7.12, 9.3], [3.31, 1.72, 9.48], [3.6, 3.78, 10.29], [4.26, 7.68, 10.25], [4.0, 5.88, 10.97], [1.27, 0.51, 11.16], [5.51, 3.27, 11.38], [3.99, 0.48, 11.82], [2.38, 3.27, 12.14], [6.86, 5.65, 12.15], [1.34, 7.73, 12.94], [0.67, 3.86, 12.94], [0.36, 2.08, 13.74], [4.85, 4.46, 13.74], [3.27, 7.14, 13.93], [1.68, 4.45, 14.54], [5.99, 7.13, 14.73], [3.25, 1.79, 14.74], [3.61, 3.86, 15.53], [4.28, 7.73, 15.53], [3.98, 5.94, 16.32], [1.24, 0.6, 16.33], [5.55, 3.27, 16.52], [3.95, 0.59, 17.13], [2.38, 3.27, 17.32], [6.86, 5.65, 17.32], [1.34, 7.73, 18.12], [0.67, 3.86, 18.12], [0.37, 2.07, 18.89], [4.88, 4.37, 19.03], [3.38, 7.01, 18.79], [1.69, 4.46, 19.7], [5.99, 7.11, 19.89], [3.02, 1.84, 19.99], [3.53, 3.86, 20.84], [4.21, 7.72, 20.41], [3.93, 6.02, 21.39], [0.98, 0.38, 21.45], [5.35, 3.44, 22.12], [3.6, 0.67, 22.3], [2.22, 3.45, 22.7], [1.01, 5.85, 22.47], [5.39, -0.44, 23.0], [0.58, 4.22, 23.58], [-0.02, 1.36, 24.34], [5.76, 7.65, 24.48], [2.78, 7.95, 24.3], [7.09, 10.01, 6.56], [3.75, 10.87, 6.99], [8.08, 13.25, 6.99], [5.86, 0.17, 7.71], [2.07, 11.39, 7.77], [1.88, 9.71, 8.91], [6.22, 11.95, 8.49], [4.57, 14.95, 8.61], [3.02, 12.15, 9.36], [7.24, 14.85, 9.3], [4.65, 9.45, 9.48], [4.94, 11.51, 10.29], [5.6, 15.41, 10.25], [5.34, 13.6, 10.97], [2.61, 8.23, 11.16], [6.85, 10.99, 11.38], [5.33, 8.21, 11.82], [3.71, 10.99, 12.14], [8.2, 13.37, 12.15], [2.68, 15.45, 12.94], [2.01, 11.59, 12.94], [1.7, 9.8, 13.74], [6.19, 12.18, 13.74], [4.61, 14.86, 13.93], [3.02, 12.18, 14.54], [7.33, 14.86, 14.73], [4.59, 9.51, 14.74], [4.95, 11.59, 15.53], [5.62, 15.45, 15.53], [5.32, 13.67, 16.32], [2.58, 8.32, 16.33], [6.89, 11.0, 16.52], [5.29, 8.31, 17.13], [3.71, 10.99, 17.32], [8.2, 13.37, 17.32], [2.68, 15.45, 18.12], [2.01, 11.59, 18.12], [1.57, 9.83, 18.9], [6.25, 12.24, 18.99], [4.63, 14.9, 18.97], [3.1, 12.07, 19.69], [7.26, 15.02, 20.02], [4.61, 9.5, 19.67], [5.33, 11.37, 20.83], [5.43, 15.46, 20.65], [5.23, 13.63, 21.34], [2.38, 8.2, 20.91], [7.2, 10.29, 22.2], [4.96, 8.54, 22.03], [3.86, 11.27, 22.35], [7.5, 12.82, 22.57], [1.14, 8.06, 22.77], [8.25, 11.34, 23.69], [5.95, 10.88, 24.34], [6.38, 14.4, 24.49], [3.34, 13.68, 24.34], [4.65, 3.05, 36.11], [3.07, 1.63, 36.4], [1.6, 3.16, 36.06], [3.05, 4.66, 34.35], [4.53, 3.13, 34.12], [5.96, 4.7, 34.23], [1.62, 3.11, 32.39], [3.03, 4.67, 32.22], [4.55, 3.15, 32.06], [3.11, 1.6, 30.44], [1.6, 3.14, 30.26], [0.15, 1.6, 30.14], [4.57, 3.2, 28.23], [3.11, 1.59, 28.36], [1.62, 3.14, 28.12], [3.01, 4.68, 26.43], [4.49, 3.14, 26.12], [6.02, 4.58, 26.3], [1.65, 6.14, 36.11], [5.96, 4.72, 36.4], [4.49, 6.25, 36.06], [5.95, 7.75, 34.35], [1.53, 6.22, 34.12], [2.96, 7.79, 34.23], [4.51, 6.2, 32.39], [5.92, 7.76, 32.22], [1.55, 6.24, 32.06], [6.0, 4.69, 30.46], [4.49, 6.23, 30.26], [3.04, 4.68, 30.15], [1.54, 6.22, 28.28], [5.99, 4.69, 28.4], [4.45, 6.23, 28.09], [5.88, 7.73, 26.46], [1.53, 6.23, 26.21], [2.95, 7.81, 26.3], [1.54, 12.32, 36.11], [5.85, 10.9, 36.4], [4.39, 12.43, 36.06], [5.84, 13.93, 34.35], [7.32, 12.4, 34.12], [2.85, 13.97, 34.23], [4.4, 12.38, 32.39], [5.81, 13.94, 32.22], [7.34, 12.42, 32.06], [5.89, 10.87, 30.46], [4.37, 12.42, 30.27], [2.93, 10.87, 30.14], [7.3, 12.42, 28.33], [5.88, 10.86, 28.42], [4.4, 12.39, 28.13], [5.94, 14.03, 26.42], [1.46, 12.47, 26.28], [3.13, 13.9, 26.36], [4.54, 9.23, 36.11], [2.96, 7.81, 36.4], [1.49, 9.34, 36.06], [2.95, 10.84, 34.35], [4.43, 9.31, 34.12], [5.85, 10.88, 34.23], [1.51, 9.29, 32.39], [2.92, 10.85, 32.22], [4.45, 9.33, 32.06], [2.99, 7.77, 30.44], [1.49, 9.32, 30.26], [5.93, 7.77, 30.14], [4.44, 9.32, 28.29], [2.99, 7.77, 28.39], [1.47, 9.3, 28.1], [2.9, 10.87, 26.48], [4.42, 9.34, 26.21], [5.88, 10.85, 26.33], [4.43, 15.41, 36.11], [2.85, 13.99, 36.4], [7.28, 15.52, 36.06], [0.16, 1.57, 34.35], [4.32, 15.49, 34.12], [3.07, 1.61, 34.23], [7.29, 15.47, 32.39], [0.14, 1.58, 32.22], [4.34, 15.51, 32.06], [2.87, 13.94, 30.46], [7.26, 15.51, 30.26], [5.82, 13.97, 30.14], [4.3, 15.49, 28.25], [2.87, 13.95, 28.41], [7.3, 15.46, 28.09], [0.13, 1.58, 26.39], [4.37, 15.57, 26.14], [3.1, 1.62, 26.38]], "largest_force_eV_per_A": 0.162}, "notes_on_the_results": {"warnings": ["CaSnF₆'s bare levels, and so the dipole, are those of its partly filled plane, and may be far from a real surface's. So may the line-up, where the crystals hardly bond.", "The joined cell has rearranged, moving an atom of F in CaSnF₆ by 3.7 Å, and another search could end elsewhere.", "The crystals have begun to react or mix, and the values include that. These atoms have lost at least half of their shortest bonds to their own crystal, and are bonded to the other: 1 Sn of CaSnF₆ (from F to Mo), 5 F of CaSnF₆ (from Sn to Mo) and 1 F of CaSnF₆ (from Ca to Mo).", "Relaxation hadn't settled in the joined cell (0.16 eV/Å)."]}, "run_times": ["structure search with the learned potential PET-MAD and D3 (202 atoms): 721 s on 16 vCPUs (AMD EPYC).", "r²SCAN+rVV10 potentials and edges of a bulk crystal in our DFT code (8 atoms): 6 s on 16 vCPUs (AMD EPYC).", "HSE06 band edges of a bulk crystal in our DFT code (8 atoms): 7 s on 16 vCPUs (AMD EPYC).", "r²SCAN+rVV10 relaxation of a slab in our DFT code, 5 runs (90 to 202 atoms): 118 to 4,312 s each on 16 vCPUs (AMD EPYC, Intel Xeon).", "r²SCAN+rVV10 single point of a slab in our DFT code (202 atoms): 299 s on 60 vCPUs (Intel Xeon).", "r²SCAN+rVV10 single point of a slab in our DFT code, 2 runs (90 to 112 atoms): 62 to 94 s each on 16 vCPUs (AMD EPYC)."]}